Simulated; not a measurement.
{"formula": "Pd5Ge3", "space_group": "C2/c", "property": "plasma frequency and Fermi velocity", "method": {"name": "r²SCAN", "program": "The DFT code and BoltzTraP2 26.3.1", "known_error": "In our tests on 28 metals, its plasma frequencies missed the measured ones by 13% in the median and were mostly too high, most of all in the magnets Fe and FeSn, at 1.7 and 2.6 times the measured."}, "notes": ["BoltzTraP2 interpolated the bands from 1810 irreducible k-points. The sums over the Fermi surface are at 300 K, without spin–orbit coupling. The plasma frequency is Drude's, unscreened. All electrons are taken to have one mean free path λ, which isn't calculated. Correlations that make electrons heavier are left out."], "structure": {"cell": {"a": 11.864, "b": 7.346, "c": 6.883, "beta": 124.3}, "sites": [["Pd", "4c", 0.25, 0.25, 0], ["Pd", "8f", 0.0738, 0.1764, 0.1406], ["Pd", "8f", 0.1429, 0.431, 0.5588], ["Ge", "4e", 0, 0.6624, 0.25], ["Ge", "8f", 0.1802, 0.0889, 0.5668]], "relaxed_in": "r²SCAN", "starting_structure": "a guess, made by putting other elements into another crystal's structure, and relaxing or resizing it with learned potentials"}, "values": {"plasma_frequency_eV": 3.68, "rms_fermi_velocity_1e5_m_per_s": 5.01, "resistivity_times_mean_free_path_1e-16_ohm_m2": 19.9, "lowest_plasma_frequency_eV": 3.1, "highest_plasma_frequency_eV": 4.28, "resistivity_times_mean_free_path_along_best_axis_1e-16_ohm_m2": 15.8, "resistivity_times_mean_free_path_along_worst_axis_1e-16_ohm_m2": 25.3}, "ground_state": {"method": "r²SCAN", "program": "dft", "energy_above_hull_meV_per_atom": 83, "magnetic_order": "none"}, "notes_on_the_results": {"notes": ["The plasma frequency is 4.28 eV at 15° from c, 3.56 at 15° from the normal to the bc plane and 3.10 along b, with a root mean square of 3.68. On their own k-mesh, these sums have 0.32 states per eV and atom at the Fermi level.", "The resistivity times λ is 15.8 × 10⁻¹⁶ Ω m² at 7° from c, 20.8 at 7° from the normal to the bc plane and 25.3 along b, with a harmonic mean of 19.9."]}, "run_times": {"this_property": ["r²SCAN single point with band energies, 9 runs (16 atoms, 192 k-points): from 18 s (bands at 95 k-points) to 64 s (bands at 603 k-points) on 16 vCPUs (AMD EPYC), summing to 7.2 min.", "BoltzTraP2, band interpolation and Boltzmann transport, 4 runs (16 atoms, 6 bands): from 4 s (95 irreducible k-points) to 19 s (1,810 irreducible k-points) on 4 vCPUs (AMD EPYC), summing to 36 s.", "Together these used 1.9 vCPU-hours."]}}